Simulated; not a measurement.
{"series": "Adsorption of the radicals CH3, NH2, OH and F on AlN(0001), with three F for every four top Al atoms", "what_changes": "the element", "about": "These values are gathered from the members' own records, and the series may have further members that aren't given here. A pair of members is compared in the methods that have both. The methods disagree on it if two put it in opposite orders, each by more than any stated margin, and it's otherwise too close to tell if one is within that margin. Signs are counted likewise. A percentage is null where the mean size is within the margin. Agreement between methods doesn't show that they're right.", "quantities": [{"quantity": "adsorption energy, in eV", "methods_and_checks": ["Plane-wave PAW DFT, with one adsorbate in a periodic slab's cell. A learned potential proposed the poses, r²SCAN+rVV10 relaxed the best, and the other functionals took its lowest structure, which they relaxed again on metals and left as it was elsewhere, so another form may be lower in them. Each value is for the lowest structure found in which the adsorbate stays whole, counted from the clean slab and the free adsorbate, and is negative for binding. A member that reacted in every start, or in effect in its lowest structure, is missing. Reactions weren't searched for and no barrier was calculated, so a member with no remark on a lower product may be only metastable too. Members can also differ in their cell, as each one's coverage shows, and unlike surfaces in their slab's thickness and in how fully they're ended."], "members": [{"member": "NH2", "note": "1.0 per nm²; N bonded to the surface's Al at 1.93 Å, hydrogen-bonded, with 4 Al–F bonds of the slab opened; its class is unchecked against measurements", "r²SCAN+rVV10": -2.36, "rev-vdW-DF2": -2.1, "RPBE-D3": -2.12, "HSE06-D3": -2.31, "ωB97M-V": -2.16}, {"member": "OH", "note": "1.0 per nm²; O bonded to the surface's Al at 1.83 Å, hydrogen-bonded, with 1 Al–N bond of the slab opened; its class is unchecked against measurements", "r²SCAN+rVV10": -2.55, "rev-vdW-DF2": -2.43, "RPBE-D3": -2.09, "HSE06-D3": -2.25, "ωB97M-V": -2.33}, {"member": "F", "note": "1.0 per nm²; F bonded to the surface's Al at 1.95 Å, with 1 Al–N and 3 Al–F bonds of the slab opened; its class is unchecked against measurements", "r²SCAN+rVV10": -3.07, "rev-vdW-DF2": -3.06, "RPBE-D3": -2.66, "HSE06-D3": -2.61, "ωB97M-V": -2.75}], "agreement": {"margin": 0.05, "all methods": {"on_each_member's_sign": {"agree": 3, "disagree": 0}, "on_each_pair's_order": {"agree": 2, "disagree": 1}}, "rev-vdW-DF2 against r²SCAN+rVV10": {"on_each_member's_sign": {"agree": 3, "disagree": 0}, "on_each_pair's_order": {"agree": 3, "disagree": 0}, "mean_difference": 0.13, "mean_absolute_difference_as_percent_of_the_mean_size": 4.9, "mean_absolute_difference_in_changes_between_members_as_percent_of_their_mean_size": 35.2}, "RPBE-D3 against r²SCAN+rVV10": {"on_each_member's_sign": {"agree": 3, "disagree": 0}, "on_each_pair's_order": {"agree": 2, "disagree": 0, "too_close_to_tell": 1}, "mean_difference": 0.37, "mean_absolute_difference_as_percent_of_the_mean_size": 13.9, "mean_absolute_difference_in_changes_between_members_as_percent_of_their_mean_size": 31.0}, "HSE06-D3 against r²SCAN+rVV10": {"on_each_member's_sign": {"agree": 3, "disagree": 0}, "on_each_pair's_order": {"agree": 2, "disagree": 1}, "mean_difference": 0.27, "mean_absolute_difference_as_percent_of_the_mean_size": 10.2, "mean_absolute_difference_in_changes_between_members_as_percent_of_their_mean_size": 57.7}, "ωB97M-V against r²SCAN+rVV10": {"on_each_member's_sign": {"agree": 3, "disagree": 0}, "on_each_pair's_order": {"agree": 3, "disagree": 0}, "mean_difference": 0.247, "mean_absolute_difference_as_percent_of_the_mean_size": 9.3, "mean_absolute_difference_in_changes_between_members_as_percent_of_their_mean_size": 16.9}}}]}